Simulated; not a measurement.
{"formula": "Y4AgZn3", "space_group": "P4/mmm", "property": "Bader charges", "method": {"name": "r²SCAN, with Bader's analysis of the density", "program": "our DFT code", "known_error": "In our tests on over 100 crystals, our DFT code's and VASP's mean charges of an element differed by 0.01 e in the median, and by about 0.3 e at most, in perchlorates, where our DFT code's match a calculation with all the electrons."}, "notes": ["Sites are numbered by element in the order of the structure's list, and are given only where an element's atoms differ by 0.05 e or more.", "A Bader charge is not an oxidation state: in a salt it's usually smaller, and in an alloy it also counts how the atoms share the space.", "Our own script averages the atoms' charges, and gives any maximum of the density on a bond between two like atoms of a non-metal or metalloid to those atoms.", "Electrons between the atoms, as in an electride, count as an atom's unless the density has a maximum there."], "structure": {"cell": {"a": 3.574, "c": 14.354}, "sites": [["Y", "2g", 0, 0, 0.1295], ["Y", "2g", 0, 0, 0.3764], ["Ag", "1c", 0.5, 0.5, 0], ["Zn", "1d", 0.5, 0.5, 0.5], ["Zn", "2h", 0.5, 0.5, 0.2539]], "relaxed_in": "r²SCAN", "starting_structure": "a guess, made by putting other elements into a known structure and scaling its cell"}, "values": {"mean_charges_e": {"Y": 1.51, "Ag": -1.58, "Zn": -1.49}, "charges_of_unlike_sites_e": {"Y1": 1.54, "Y2": 1.48}, "mean_basin_volumes_Å3": {"Y": 17.5, "Ag": 30.3, "Zn": 27.7}}, "ground_state": {"method": "r²SCAN", "program": "our DFT code", "energy_above_hull_meV_per_atom": 0, "magnetic_order": "none"}, "run_times": {"this_property": ["Our DFT code, r²SCAN single point with Bader charges (8 atoms, 484 k-points): 27 s on 4 vCPUs (Intel Xeon)."]}}